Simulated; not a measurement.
{"material": "Cc Cu₂SiS₃(010) on I4/mcm Ba₃SiO₅(112)", "family": "junctions of semiconductors and insulators", "design": {"substrate": "Ba3SiO5", "film": "Cu2SiS3", "fit": 1}, "method": "One abrupt interface between two stoichiometric slabs in vacuum, at 0 K, with the film strained to the substrate. Each crystal was relaxed beforehand in r²SCAN+rVV10 in VASP. The learned potential PET-MAD ranked its faces and endings, and with D3 chose the arrangement, and but for a ferromagnet set the film's thinning and inner displacements and each slab's far face, which DFT holds as they are. r²SCAN+rVV10 in our DFT code (PAW, 480 eV, dipole correction) relaxed up to 6 Å on each side of the interface, and the same atoms of each slab alone, for up to three pairs of endings. The values are those of the pair with the highest work of separation less what its two cuts cost in the potential. Band edges are those of the unstrained bulk crystals in HSE06, plus any spin–orbit shift from r²SCAN in VASP, lined up by the atoms' potentials in each slab's middle, and followed to the interface along any field there.", "check_against_measurements": {"summary": "The valence offsets were compared with published measurements on 103 pairs, whatever face was measured, and the conduction offsets on 40, many of them derived from measured gaps. They were 0.91 and 0.93 eV off (root mean square). Half of the valence offsets were within 0.38 eV, but 19 missed by over 1 eV, and the worst by 3.9 eV. Sorted afterwards, those with a face that is said to be made neutral by a partly filled plane, or with a warning of a field, did no better than predicting no change, and those with a gap of over 6 eV were about 1.2 eV off. The work and the dipole are unchecked. About a fifth of the library was added after this comparison: most of its magnets, ordered alloys and semimetals, every crystal of over 24 atoms, and those with Pr, Nd or a noble gas.", "properties": {"valence offset": {"bar": "missed, with a mean error in a change of 0.92 eV, against a bar of 0.35 and 1.76 for predicting no change", "least_change_taken_as_resolved": "0.95 eV"}, "conduction offset": {"bar": "missed, with a mean error in a change of 0.70 eV, against a bar of 0.35 and 1.42 for predicting no change", "least_change_taken_as_resolved": "0.95 eV"}}}, "known_limit": "An outer plane is only partly filled on Ba₃SiO₅(112) (which keeps Ba₂O of a plane of Ba₄O₂). Such a face's bare levels may be far from a real surface's, and so may the line-up where the crystals hardly bond. The comparison with measurements didn't count these among its partly filled polar planes. Our DFT code often warns that a k-mesh, which is shifted off Γ, lacks the crystal's symmetry. For 107 bulk crystals with that warning, the HSE06 gaps were within 0.1 eV of VASP's. Its effect on the slabs is untested.", "warnings": ["Nothing tests whether the two crystals would react, or whether this interface could be grown. Other faces, endings or oxygen contents can give very different values."], "substrate": {"formula": "Ba3SiO5", "space_group": "I4/mcm", "lattice_lengths_A": [7.252, 7.252, 11.241], "face": "(112)", "cells_in_the_ending": 1, "outer_planes_before_relaxing": "Ba₂O, BaO₂ at 1.3 Å, O at 1.6 Å, Si₂O₂ at 1.9 Å", "hse06_gap_eV": 4.94, "spin_orbit_coupling_included": true, "bare_ionisation_energy_eV": 3.23, "bare_electron_affinity_eV": -1.71}, "film": {"formula": "Cu2SiS3", "space_group": "Cc", "lattice_lengths_A": [6.284, 11.067, 6.266], "face": "(010)", "cells_in_the_ending": 1, "outer_planes_before_relaxing": "CuSiS₂, Cu₂S₂ at 1.9 Å", "hse06_gap_eV": 2.51, "spin_orbit_coupling_included": true, "bare_ionisation_energy_eV": 6.06, "bare_electron_affinity_eV": 3.56}, "fit": "2 cells of Cu₂SiS₃(010) on 1 of Ba₃SiO₅(112), with [101] along [11-1], in 78.0 Å² and 186 atoms; the film is strained by +3.5% and +0.8% in the plane and −1.3% along its normal", "values": {"valence_offset_eV": -0.63, "conduction_offset_eV": -3.06, "work_of_separation_J_per_m2": 0.93, "shortest_distance_across_A": 1.62, "interface_dipole_eV": 2.21, "alignment": "staggered (type II), with the lower conduction edge in Cu₂SiS₃ and the higher valence edge in Ba₃SiO₅"}, "standard_errors": {}, "definitions": {"valence_offset_eV": "The film's valence edge less the substrate's.", "conduction_offset_eV": "The film's conduction edge less the substrate's.", "work_of_separation_J_per_m2": "The energy to part the interface into two relaxed slabs, with the film still strained.", "shortest_distance_across_A": "The shortest distance between an atom of the substrate and one of the film.", "interface_dipole_eV": "How far joining raises the film's levels against the substrate's, from where a common vacuum level puts them."}, "search": ["the learned potential PET-MAD, with D3's dispersion, relaxed 32 placings, and has a work of separation of 1.04 J/m² for this one", "Ba₃SiO₅ ends, before relaxing and in one cell of its face, in Ba₂O, BaO₂ at 1.3 Å, O at 1.6 Å, Si₂O₂ at 1.9 Å", "Cu₂SiS₃ ends, before relaxing and in one cell of its face, in CuSiS₂, Cu₂S₂ at 1.9 Å"], "other_endings": [], "bonding": "shortest distance across 1.62 Å (Si–O, the film's atom first); contacts within 1.17 times their covalent radii and 0.7 Å of both atoms' shortest: Si–O 1.3 per nm² at 1.62 Å, S–Ba 10.3 per nm² at 3.19–3.73 Å, Cu–Ba 3.8 per nm² at 3.29–3.68 Å", "structure": {"cell_A": [[7.608, 0.0, 0.0], [0.0, 10.256, 0.0], [0.0, 0.0, 53.76]], "symbols": "Ba Ba O O O Ba O Si Si O O O Ba O O O Ba Ba Ba Ba O O O Ba O Si Si O O O Ba O O O Ba Ba Ba Ba O O O Ba O Si Si O O O Ba O O O Ba Ba Ba Ba O O O Ba O Si Si O O O Ba O O O Ba Ba Ba Ba O O O Ba O Si Si O O O Ba O O O Ba Ba S S Si Cu S Cu Cu S Cu Si S S S S Si Cu S Cu Cu S Cu Si S S S S Si Cu S Cu Cu S Cu Si S S S S Si Cu S Cu Cu S Cu Si S S S S Si Cu S Cu Cu S Cu Si S S S S Si Cu S Cu Cu S Cu Si S S S S Si Cu S Cu Cu S Cu Si S S S S Si Cu S Cu Cu S Cu Si S S", "substrate_atoms": 90, "positions_from_the_learned_potential_A": [[4.02, 5.11, 6.8], [6.89, 0.66, 6.65], [4.86, 2.61, 6.84], [6.08, 6.34, 7.9], [6.07, 8.96, 7.75], [0.96, 7.55, 7.78], [3.69, 7.57, 7.92], [5.27, 7.68, 8.35], [5.23, 2.58, 8.42], [1.15, 0.05, 8.1], [1.86, 5.06, 8.06], [6.86, 2.46, 8.6], [1.88, 2.54, 8.69], [4.63, 3.93, 9.15], [4.53, 1.31, 9.18], [5.25, 7.79, 9.99], [6.91, 10.25, 10.26], [6.91, 5.06, 10.19], [3.13, 9.6, 10.04], [3.14, 5.84, 10.26], [0.89, 7.67, 10.43], [1.75, 1.25, 11.38], [1.76, 3.87, 11.38], [4.35, 2.55, 11.61], [7.04, 2.58, 11.79], [1.04, 2.56, 12.08], [1.04, 7.69, 12.08], [4.85, 5.13, 12.08], [4.85, -0.0, 12.08], [2.66, 7.69, 12.38], [5.32, 7.69, 12.59], [0.32, 9.01, 12.74], [0.32, 6.38, 12.74], [1.2, 2.56, 13.71], [2.77, 5.13, 13.97], [2.77, -0.0, 13.97], [6.58, 4.43, 13.97], [6.58, 0.7, 13.97], [4.34, 2.56, 14.23], [5.23, 6.38, 15.2], [5.23, 9.01, 15.2], [0.22, 7.69, 15.35], [2.89, 7.69, 15.56], [4.5, 7.69, 15.86], [4.5, 2.56, 15.86], [0.7, -0.0, 15.86], [0.7, 5.13, 15.86], [6.11, 2.56, 16.17], [1.17, 2.56, 16.38], [3.77, 3.88, 16.53], [3.77, 1.25, 16.53], [4.66, 7.69, 17.5], [6.23, -0.0, 17.76], [6.23, 5.13, 17.76], [2.42, 9.56, 17.76], [2.42, 5.83, 17.76], [0.19, 7.69, 18.02], [1.07, 1.25, 18.99], [1.07, 3.88, 18.99], [3.68, 2.56, 19.13], [6.34, 2.56, 19.34], [0.35, 2.57, 19.66], [0.34, 7.68, 19.67], [4.12, 5.16, 19.67], [4.2, 10.23, 19.51], [1.94, 7.64, 19.99], [4.65, 7.73, 20.15], [7.23, 8.99, 20.31], [7.2, 6.37, 20.32], [0.5, 2.61, 21.29], [2.01, 5.16, 21.63], [2.06, 10.25, 21.5], [5.83, 4.39, 21.5], [5.92, 0.66, 21.67], [3.75, 2.43, 21.62], [4.54, 6.52, 23.27], [4.47, 8.97, 22.48], [7.16, 7.61, 23.16], [2.23, 7.93, 23.48], [3.83, 7.95, 23.54], [3.7, 2.46, 23.26], [0.12, 10.2, 23.42], [7.34, 5.06, 23.42], [5.28, 2.56, 23.71], [0.47, 2.72, 23.99], [2.94, 3.84, 23.72], [2.84, 1.18, 23.76], [4.32, 8.59, 25.09], [5.0, 4.73, 25.06], [1.62, 9.82, 25.24], [4.63, 9.53, 47.11], [1.1, 9.48, 47.01], [2.87, 0.08, 46.37], [6.65, 10.25, 46.33], [2.85, 1.81, 45.2], [0.95, 3.17, 45.18], [4.79, 3.1, 45.07], [2.89, 6.9, 44.95], [2.91, 0.51, 43.32], [6.54, 0.54, 43.26], [4.86, 9.51, 43.22], [0.85, 9.57, 43.16], [2.77, 7.01, 41.49], [2.96, 1.81, 41.4], [4.64, 3.08, 41.4], [4.82, 8.2, 41.37], [1.0, 9.45, 39.71], [2.92, 5.62, 39.65], [2.92, 0.49, 39.54], [4.81, 9.45, 39.47], [4.82, 3.07, 37.81], [4.64, 8.21, 37.78], [2.96, 6.94, 37.78], [2.77, 1.88, 37.69], [4.67, 9.57, 36.03], [1.06, 9.5, 35.94], [2.74, 0.52, 35.94], [6.72, 0.51, 35.91], [2.9, 1.76, 34.25], [1.02, 3.05, 34.19], [4.82, 3.05, 34.08], [2.9, 6.89, 34.01], [2.92, 0.5, 32.35], [6.54, 0.52, 32.32], [4.86, 9.5, 32.32], [0.86, 9.57, 32.23], [2.76, 7.06, 30.62], [3.0, 1.82, 30.55], [4.68, 3.11, 30.49], [5.08, 8.56, 30.23], [0.86, 9.45, 28.78], [2.92, 5.66, 28.81], [2.6, 0.73, 28.55], [4.47, 9.48, 28.26], [4.89, 2.44, 27.59], [4.55, 8.06, 26.61], [2.89, 6.71, 26.81], [2.8, 2.17, 26.73], [0.82, 4.4, 47.11], [4.9, 4.36, 47.01], [6.68, 5.21, 46.37], [2.84, 5.12, 46.33], [6.65, 6.94, 45.2], [4.76, 8.3, 45.18], [0.99, 8.23, 45.07], [6.69, 1.77, 44.95], [6.72, 5.64, 43.32], [2.74, 5.67, 43.26], [1.06, 4.38, 43.22], [4.66, 4.44, 43.16], [6.57, 1.88, 41.49], [6.76, 6.94, 41.4], [0.83, 8.21, 41.4], [1.02, 3.07, 41.37], [4.8, 4.32, 39.71], [6.72, 0.49, 39.65], [6.72, 5.61, 39.54], [1.0, 4.33, 39.47], [1.01, 8.19, 37.81], [0.84, 3.09, 37.78], [6.77, 1.81, 37.78], [6.57, 7.01, 37.69], [0.87, 4.45, 36.03], [4.86, 4.37, 35.94], [6.54, 5.65, 35.94], [2.92, 5.63, 35.91], [6.71, 6.89, 34.25], [4.82, 8.18, 34.19], [1.02, 8.18, 34.08], [6.71, 1.76, 34.01], [6.72, 5.63, 32.35], [2.74, 5.65, 32.32], [1.06, 4.38, 32.32], [4.67, 4.44, 32.23], [6.55, 1.85, 30.55], [6.72, 7.0, 30.51], [0.84, 8.2, 30.49], [1.02, 3.01, 30.32], [4.82, 4.38, 28.82], [6.39, 0.35, 28.68], [6.63, 5.85, 28.52], [0.91, 4.55, 28.64], [0.92, 7.57, 27.52], [1.09, 2.63, 27.86], [6.97, 1.81, 26.93], [6.47, 7.09, 26.6]], "relaxed_positions_A": [[4.02, 5.11, 6.8], [6.89, 0.66, 6.65], [4.86, 2.61, 6.84], [6.08, 6.34, 7.9], [6.07, 8.96, 7.75], [0.96, 7.55, 7.78], [3.69, 7.57, 7.92], [5.27, 7.68, 8.35], [5.23, 2.58, 8.42], [1.15, 0.05, 8.1], [1.86, 5.06, 8.06], [6.86, 2.46, 8.6], [1.88, 2.54, 8.69], [4.63, 3.93, 9.15], [4.53, 1.31, 9.18], [5.25, 7.79, 9.99], [6.91, 10.25, 10.26], [6.91, 5.06, 10.19], [3.13, 9.6, 10.04], [3.14, 5.84, 10.26], [0.89, 7.67, 10.43], [1.75, 1.25, 11.38], [1.76, 3.87, 11.38], [4.35, 2.55, 11.61], [7.04, 2.58, 11.79], [1.04, 2.56, 12.08], [1.04, 7.69, 12.08], [4.85, 5.13, 12.08], [4.85, 0.0, 12.08], [2.66, 7.69, 12.38], [5.32, 7.69, 12.59], [0.32, 9.01, 12.74], [0.32, 6.38, 12.74], [1.2, 2.56, 13.71], [2.77, 5.13, 13.97], [2.77, 0.0, 13.97], [6.58, 4.43, 13.97], [6.58, 0.7, 13.97], [4.34, 2.56, 14.23], [5.23, 6.38, 15.2], [5.23, 9.01, 15.2], [0.22, 7.69, 15.35], [2.89, 7.69, 15.56], [4.5, 7.69, 15.86], [4.5, 2.56, 15.86], [0.7, 0.0, 15.86], [0.7, 5.13, 15.86], [6.11, 2.56, 16.17], [1.17, 2.56, 16.38], [3.77, 3.88, 16.53], [3.77, 1.25, 16.53], [4.66, 7.69, 17.5], [6.23, 0.0, 17.76], [6.23, 5.13, 17.76], [2.42, 9.56, 17.76], [2.42, 5.83, 17.76], [0.19, 7.69, 18.02], [1.07, 1.25, 18.99], [1.07, 3.88, 18.99], [3.68, 2.56, 19.13], [6.34, 2.56, 19.34], [0.35, 2.57, 19.65], [0.33, 7.68, 19.66], [4.07, 5.16, 19.74], [4.19, 10.24, 19.55], [1.93, 7.65, 20.02], [4.64, 7.73, 20.14], [7.22, 8.98, 20.33], [7.2, 6.37, 20.33], [0.51, 2.61, 21.29], [2.04, 5.12, 21.55], [2.06, 10.26, 21.47], [5.82, 4.38, 21.47], [5.91, 0.66, 21.65], [3.73, 2.44, 21.63], [4.55, 6.53, 23.24], [4.47, 9.0, 22.49], [7.18, 7.59, 23.04], [2.23, 7.93, 23.5], [3.84, 7.95, 23.53], [3.69, 2.46, 23.27], [0.11, 10.18, 23.41], [7.25, 5.05, 23.49], [5.27, 2.54, 23.73], [0.47, 2.71, 23.95], [2.95, 3.84, 23.74], [2.83, 1.19, 23.78], [4.33, 8.56, 25.11], [5.04, 4.76, 25.0], [1.59, 9.8, 25.2], [4.6, 9.56, 47.17], [1.07, 9.52, 47.07], [2.84, 0.11, 46.42], [6.62, 10.28, 46.38], [2.82, 1.84, 45.25], [0.92, 3.21, 45.23], [4.76, 3.14, 45.13], [2.86, 6.93, 45.0], [2.88, 0.54, 43.38], [6.51, 0.57, 43.32], [4.83, 9.55, 43.28], [0.82, 9.6, 43.22], [2.74, 7.04, 41.55], [2.93, 1.84, 41.46], [4.61, 3.12, 41.46], [4.79, 8.23, 41.43], [0.97, 9.49, 39.77], [2.89, 5.65, 39.7], [2.89, 0.52, 39.59], [4.78, 9.49, 39.53], [4.79, 3.1, 37.87], [4.61, 8.25, 37.84], [2.93, 6.97, 37.84], [2.74, 1.91, 37.75], [4.64, 9.61, 36.09], [1.03, 9.53, 36.0], [2.7, 0.55, 36.0], [6.69, 0.54, 35.97], [2.87, 1.79, 34.31], [0.99, 3.08, 34.24], [4.79, 3.08, 34.14], [2.87, 6.92, 34.07], [2.89, 0.53, 32.41], [6.51, 0.56, 32.38], [4.83, 9.54, 32.38], [0.83, 9.6, 32.29], [2.73, 7.08, 30.66], [2.97, 1.83, 30.57], [4.64, 3.14, 30.55], [4.97, 8.52, 30.29], [0.85, 9.48, 28.84], [2.89, 5.66, 28.84], [2.64, 0.67, 28.54], [4.49, 9.47, 28.3], [4.93, 2.51, 27.61], [4.55, 8.04, 26.63], [2.87, 6.71, 26.84], [2.83, 2.12, 26.77], [0.79, 4.43, 47.17], [4.87, 4.39, 47.07], [6.65, 5.24, 46.42], [2.81, 5.15, 46.38], [6.62, 6.97, 45.25], [4.73, 8.33, 45.23], [0.96, 8.26, 45.13], [6.66, 1.81, 45.0], [6.69, 5.67, 43.38], [2.71, 5.7, 43.32], [1.03, 4.42, 43.28], [4.63, 4.47, 43.22], [6.54, 1.91, 41.55], [6.73, 6.97, 41.46], [0.8, 8.24, 41.46], [0.99, 3.1, 41.43], [4.77, 4.36, 39.77], [6.69, 0.52, 39.7], [6.69, 5.65, 39.59], [0.97, 4.36, 39.53], [0.98, 8.23, 37.87], [0.81, 3.12, 37.84], [6.74, 1.84, 37.84], [6.54, 7.04, 37.75], [0.84, 4.48, 36.09], [4.83, 4.4, 36.0], [6.51, 5.68, 36.0], [2.89, 5.67, 35.97], [6.68, 6.92, 34.31], [4.79, 8.21, 34.24], [0.99, 8.21, 34.14], [6.68, 1.79, 34.07], [6.69, 5.66, 32.41], [2.71, 5.68, 32.38], [1.03, 4.41, 32.38], [4.64, 4.48, 32.29], [6.52, 1.86, 30.6], [6.69, 7.02, 30.56], [0.8, 8.24, 30.55], [1.05, 3.09, 30.41], [4.81, 4.4, 28.88], [6.39, 0.37, 28.68], [6.62, 5.86, 28.58], [0.89, 4.54, 28.69], [0.91, 7.59, 27.54], [1.1, 2.65, 27.84], [6.97, 1.81, 26.94], [6.48, 7.07, 26.66]], "largest_force_eV_per_A": 0.022}, "run_times": ["structure search with the learned potential PET-MAD and D3 (186 atoms): 345 s on 16 vCPUs (Intel Xeon).", "r²SCAN+rVV10 potentials and edges of a bulk crystal in our DFT code, 2 runs (12 to 18 atoms): 9 to 11 s each on 16 vCPUs (AMD EPYC).", "HSE06 band edges of a bulk crystal in our DFT code, 2 runs (12 to 18 atoms): 19 to 22 s each on 16 vCPUs (AMD EPYC, Intel Xeon).", "r²SCAN+rVV10 relaxation of a slab in our DFT code, 3 runs (90 to 186 atoms): 141 to 1,116 s each on 16 vCPUs (AMD EPYC).", "r²SCAN+rVV10 single point of a slab in our DFT code, 3 runs (90 to 186 atoms): 41 to 446 s each on 16 vCPUs (AMD EPYC)."]}